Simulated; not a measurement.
{"formula": "Ti2V2Zn", "space_group": "I4/mmm", "property": "magnetic ordering temperature, exchange couplings and magnons", "method": {"name": "r²SCAN linear response, with a classical Monte Carlo", "program": "The DFT code and UppASD 6.0.2"}, "notes": ["The spins are turned slightly, with all the electrons free to relax, and the energy is mapped on E = −Σ J e·e over pairs of unit vectors, so a positive J favours parallel spins.", "The model leaves out anisotropy, which can hold a collinear order against a small gain.", "The Curie–Weiss temperature is much rougher than an ordering temperature, and can have the wrong sign where couplings compete.", "A coupling's neighbours are the number of such pairs that an atom of its first site has, on average.", "The remaining notes are on the crystal's structure and ground state.", "r²SCAN can give a metal moments that are too large, or that the real one lacks, and can choose the wrong order."], "caution": "Some of these results are doubtful; see the notes after them.", "structure": {"cell": {"a": 3.115, "c": 15.575}, "sites": [["Ti", "4e", 0, 0, 0.3959], ["V", "4e", 0, 0, 0.2054], ["Zn", "2a", 0, 0, 0]], "relaxed_in": "r²SCAN", "starting_structure": "a guess, made by putting other elements into another crystal's structure, and relaxing or resizing it with learned potentials"}, "values": {"neel_temperature_K": null, "mean_field_temperature_K": null, "curie_weiss_temperature_K": -567, "model_keeps_the_order": false, "magnon_bandwidth_meV": null, "mean_spins_with_what_they_induce_μB": {"V": 1.26}, "chief_couplings": [{"pair": "V–V", "distance_Å": 2.6, "neighbours": 2, "spins": "parallel", "J_meV": -33.4}, {"pair": "V–V", "distance_Å": 2.6, "neighbours": 2, "spins": "opposed", "J_meV": -20.8}, {"pair": "V–V", "distance_Å": 3.11, "neighbours": 4, "spins": "opposed", "J_meV": -17.9}, {"pair": "V–V", "distance_Å": 4.4, "neighbours": 2, "spins": "parallel", "J_meV": 9.5}, {"pair": "V–V", "distance_Å": 4.4, "neighbours": 2, "spins": "parallel", "J_meV": -2.9}, {"pair": "V–V", "distance_Å": 5.12, "neighbours": 4, "spins": "parallel", "J_meV": 4.6}, {"pair": "V–V", "distance_Å": 5.12, "neighbours": 4, "spins": "opposed", "J_meV": -1.6}, {"pair": "V–V", "distance_Å": 6.23, "neighbours": 4, "spins": "parallel", "J_meV": -2.2}, {"pair": "V–V", "distance_Å": 6.75, "neighbours": 2, "spins": "opposed", "J_meV": 1.7}, {"pair": "V–V", "distance_Å": 6.75, "neighbours": 2, "spins": "parallel", "J_meV": -1.2}, {"pair": "V–V", "distance_Å": 6.96, "neighbours": 4, "spins": "opposed", "J_meV": 1.6}, {"pair": "V–V", "distance_Å": 6.96, "neighbours": 4, "spins": "opposed", "J_meV": 0.0}, {"pair": "V–V", "distance_Å": 11.1, "neighbours": 16, "spins": "38% opposed", "J_meV": {"from": 0.0, "to": 1.4}}]}, "ground_state": {"method": "r²SCAN", "program": "dft", "energy_above_hull_meV_per_atom": 13, "magnetic_order": "antiferromagnetic"}, "notes_on_the_results": {"notes": ["The state that began with all its spins parallel has lost its moments, and lies 18 meV per spin above this order in r²SCAN, which is far less than parallel spins do in the model. So its spins don't follow the model, and none of these values can be relied on.", "In this calculation it is a metal. The moment on Ti (0.33 μB) counts as induced, and not as a spin. Induced moments are by Hirshfeld's partitioning.", "All of one atom's couplings add up to: V +67.6 meV. In such a sum each counts as positive where it favours this order. The model fades them out between 12 and 24 Å, and each sum is of the faded ones, though the chief couplings are given whole. Pairs that the crystal's symmetry relates have different couplings in this order, which no Heisenberg model on a rigid lattice would give. One cause may be that the order strains the cell, so that the pairs' lengths differ from those listed by up to 0.13 Å. The couplings are therefore averaged, and then add up to: V +73.5 meV. In the model, parallel spins lie 110 meV per spin above this order, with the structure held.", "Cooled in UppASD, the model ends in a spiral or canted state, 2.3 meV per spin below this order. That gain is 6.0% of the cooled state's energy. In that state the V–V pairs at 2.60 Å that are parallel in this order have a mean cosine of +0.44, and the V–V pairs at 3.11 Å that are opposed in this order have a mean cosine of −0.43. That is for the averaged couplings. With those that were calculated, a small turn lowers this order's energy markedly, so a canted state or another order may lie lower.", "In a classical Monte Carlo (UppASD) the cooled state orders at 101 K, against 301 K in mean field. Since that state isn't the collinear order that was calculated, neither of its temperatures is given as a value. Couplings from small turns may not hold so far from the calculated order, so they suggest only that turning some spins would lower it. In one direction its order has next to no stiffness, since its layers or chains are hardly coupled or since couplings cancel, and a lone layer or chain of such spins never quite orders. So the Monte Carlo's figure is only an estimate: the temperature at which the order spreads across the finite sample that was simulated, or across one of its layers. Whether and where the real crystal orders would depend on its anisotropy and on quantum fluctuations, which are left out.", "The response is on a k-mesh of 768 points, with a smearing of 0.1 eV.", "A metal's distant couplings converge slowly. In our test on 142 metals of up to 16 atoms, by the force theorem, a k-mesh 1.5 times as fine, with the couplings faded out by 36 Å, changed the mean-field temperature by a median 1%. It changed those stiffnesses and magnon speeds that we would give as values by a median 3%, and one in ten by over 14%, and it reversed the order's stability against small turns in 9 of the metals.", "The remaining notes are on the crystal's structure and ground state.", "In its magnetic order, a distortion strains the crystal by up to 1.2%, which is averaged out in the structure that is given."]}, "run_times": {"this_property": ["r²SCAN single point (10 atoms, 100 k-points, spin-polarised, light settings): 14 s on 4 vCPUs (AMD EPYC).", "r²SCAN single point with exchange couplings (10 atoms, 768 k-points, spin-polarised): 24 min on 16 vCPUs (Intel Xeon).", "UppASD, classical Heisenberg Monte Carlo temperature scan with the model's ground state (4 spins and 3,018 couplings per cell, supercells of some thousands of spins): 25 min on 4 vCPUs (AMD EPYC).", "Together these used 8.0 vCPU-hours."]}}